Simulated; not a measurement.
{"property": "segregation of a dopant, solute or vacancy to a planar fault", "host": "Nb", "host_structure": "bcc", "fault": "coherent twin boundary on (1 1 2)", "guest": "W on a site of Nb", "series": ["Guests on sites of Nb at the coherent twin boundary on (1 1 2) in bcc Nb"], "definition": "A segregation energy is that of the cell with the guest at a site, less that with it at the reference, 8.8 Å from the fault's middle. A negative one means that the fault binds the guest. The crystal is mirrored across the boundary. As the clean fault relaxed, its two sides moved 0.5 Å sideways from the ideal structure's.", "method": "r²SCAN, with plane waves and PAW, in a fixed periodic cell of 156 sites, in which the faults lie 18 Å apart and the guest 9.3 Å from its images. The learned potential PET-MAD, which knows no charge, relaxed 15 starts, with the guest or its neighbours pushed off each site. r²SCAN relaxed every atom, from each ideal site, keeping each start's symmetry, with each grain's centre held sideways. The plane waves faded out smoothly about a cutoff of 330 eV, with Gaussian smearing of 0.2 eV, and energies are taken to zero width. It was relaxed on 4×4×1 k-points, and its energy is on 7×6×2 (generalised). The DFT code's search for lower electronic states ran on each final structure, on the coarser mesh, and included magnetic ones. PBEsol and RPBE repeated the main sites as single points on r²SCAN's structures, at 330 and 330 eV. The structures were scaled by 0.991 for PBEsol and 1.008 for RPBE, which brings the pure host to that functional's own volume. There is no spin–orbit coupling, and no vibration or temperature. Neighbours are listed out to 3.49 Å, or to 1.22 times the nearest one's distance if that is more.", "known_errors": "These segregation energies haven't been checked against measurements. Wider or longer cells, or denser k-meshes, moved the energies of ten substitutional solutes in nonmagnetic elemental metals by 0.005 eV (5%) on average, and at most by 0.02. Larger cells weren't tried in compounds. A search with three times the starts and no symmetry changed one of 13 cases drawn at random, none of them an interstitial, by over 0.01 eV. That was Ni in TiN, by 0.06, which can leave its site in several directions. A metal's expansion is an estimate, corrected by the finer mesh's stress and a guessed stiffness, and can differ by 0.05 Å from its relaxed structure's.", "segregation_energy_on_the_site_nearest_the_fault's_middle_eV": {"r2SCAN": 0.138, "PBEsol": 0.13, "RPBE": 0.125}, "agreement": "The methods agree on the sign. They span 0.013, or 10% of their mean size.", "lowest_site_near_the_fault": {"height_ang": -3.38, "segregation_energy_eV": {"r2SCAN": 0.023, "PBEsol": 0.023, "RPBE": 0.021}}, "sites": [{"height_ang": -0.68, "segregation_energy_eV": {"r2SCAN": 0.138, "PBEsol": 0.13, "RPBE": 0.125}, "r2SCAN": {"without_the_guest": {"neighbours_ang": "1 Nb at 2.805, 2 Nb at 2.842, 2 Nb at 2.861, 1 Nb at 2.908, 4 Nb at 3.060, 1 Nb at 3.242, 2 Nb at 3.380", "bader_charge_e": 0.01}, "neighbours_ang": "1 Nb at 2.790, 1 Nb at 2.796, 2 Nb at 2.808, 1 Nb at 2.813, 1 Nb at 2.854, 2 Nb at 3.036, 2 Nb at 3.052, 1 Nb at 3.227, 2 Nb at 3.369", "move_off_the_site_ang": 0.02, "bader_charge_e": -1.0, "segregation_on_the_coarser_mesh_eV": 0.136}}, {"height_ang": -2.06, "segregation_energy_eV": {"r2SCAN": 0.071, "PBEsol": 0.077, "RPBE": 0.063}, "r2SCAN": {"without_the_guest": {"neighbours_ang": "1 Nb at 2.805, 1 Nb at 2.829, 4 Nb at 2.844, 2 Nb at 2.861, 1 Nb at 3.287, 2 Nb at 3.299, 2 Nb at 3.380", "bader_charge_e": -0.03}, "neighbours_ang": "2 Nb at 2.777, 2 Nb at 2.808, 3 Nb at 2.816, 1 Nb at 2.826, 1 Nb at 3.281, 2 Nb at 3.293, 2 Nb at 3.380", "move_off_the_site_ang": 0.01, "bader_charge_e": -1.03, "segregation_on_the_coarser_mesh_eV": 0.068}}, {"height_ang": -3.38, "segregation_energy_eV": {"r2SCAN": 0.023, "PBEsol": 0.023, "RPBE": 0.021}, "r2SCAN": {"without_the_guest": {"neighbours_ang": "2 Nb at 2.846, 1 Nb at 2.851, 2 Nb at 2.861, 2 Nb at 2.866, 1 Nb at 2.908, 1 Nb at 3.242, 2 Nb at 3.289, 2 Nb at 3.299, 1 Nb at 3.320", "bader_charge_e": 0.02}, "neighbours_ang": "1 Nb at 2.806, 2 Nb at 2.816, 4 Nb at 2.827, 1 Nb at 2.857, 1 Nb at 3.239, 2 Nb at 3.288, 2 Nb at 3.294, 1 Nb at 3.308", "move_off_the_site_ang": 0.01, "bader_charge_e": -1.01, "segregation_on_the_coarser_mesh_eV": 0.02}}, {"height_ang": -7.44, "segregation_energy_eV": {"r2SCAN": 0.0}, "r2SCAN": {"without_the_guest": {"neighbours_ang": "5 Nb at 2.859, 3 Nb at 2.866, 1 Nb at 3.295, 4 Nb at 3.304, 1 Nb at 3.319", "bader_charge_e": 0.0}, "neighbours_ang": "1 Nb at 2.809, 3 Nb at 2.820, 4 Nb at 2.825, 1 Nb at 3.286, 4 Nb at 3.304, 1 Nb at 3.309", "move_off_the_site_ang": 0.0, "bader_charge_e": -1.02, "segregation_on_the_coarser_mesh_eV": 0.001}}, {"height_ang": -8.78, "role": "the reference", "stands_at_eV": 0.0, "r2SCAN": {"without_the_guest": {"neighbours_ang": "8 Nb at 2.861, 6 Nb at 3.305", "bader_charge_e": 0.0}, "neighbours_ang": "6 Nb at 2.819, 2 Nb at 2.824, 2 Nb at 3.298, 4 Nb at 3.304", "move_off_the_site_ang": 0.0, "bader_charge_e": -1.02}}], "relaxation_volume_at_the_reference_from_the_cell's_pressure_r2SCAN_ang3": -2.6, "clean_fault_r2SCAN": {"energy_mJ_per_m2": 239, "expansion_along_the_normal_ang": 0.03, "volume_for_each_site_ang3": 18.06}, "perfect_crystal_r2SCAN": {"space_group": "Im-3m (229)", "unstrained_cell_to_which_the_indices_refer": {"a_ang": 3.304, "b_ang": 3.304, "c_ang": 3.304, "alpha": 90.0, "beta": 90.0, "gamma": 90.0}, "bulk_modulus_at_fixed_shape_and_sites_GPa": 174}, "structures_r2SCAN": {"about": "The atoms are those nearest the guest, in Å from it, with z along the fault's normal.", "cell_ang": [[0.0, -9.344, 0.0], [8.583, 4.672, 0.0], [0.0, 0.0, 35.13]], "at_a_height_of_-0.68_ang": ["W 0.000 0.000 0.000", "Nb -0.578 0.000 2.730", "Nb -2.796 0.000 0.026", "Nb 0.844 -2.317 -1.344", "Nb 0.844 2.317 -1.344", "Nb 2.813 0.000 0.005", "Nb -1.047 0.000 -2.655", "Nb -1.406 2.320 1.363", "Nb -1.406 -2.320 1.363", "Nb 1.427 -2.321 1.377", "Nb 1.427 2.321 1.377", "Nb 1.800 0.000 -2.678", "Nb -2.002 2.342 -1.361", "Nb -2.002 -2.342 -1.361", "Nb 2.278 0.000 2.757", "Nb -3.439 0.000 2.757", "Nb 3.718 -2.337 -1.353", "Nb 3.718 2.337 -1.353", "Nb -0.082 -2.338 -4.020", "Nb -0.082 2.338 -4.020", "Nb 0.009 4.672 0.030", "Nb 0.367 -2.333 4.076", "Nb 0.367 2.333 4.076", "Nb -3.918 0.000 -2.678", "Nb -4.282 2.339 1.375", "Nb -4.282 -2.339 1.375"], "at_the_reference": ["W 0.000 0.000 0.000", "Nb 0.942 0.000 2.656", "Nb -0.942 0.000 -2.656", "Nb 0.938 -2.304 -1.326", "Nb -0.938 2.304 1.326", "Nb 0.938 2.304 -1.326", "Nb -0.938 -2.304 1.326", "Nb 2.824 0.000 -0.001", "Nb -2.824 0.000 0.001", "Nb 1.903 0.000 -2.694", "Nb -1.903 0.000 2.694", "Nb 1.911 -2.339 1.340", "Nb -1.911 2.339 -1.340", "Nb 1.911 2.339 1.340", "Nb -1.911 -2.339 -1.340", "Nb -3.811 2.341 1.341", "Nb 3.811 -2.341 -1.341", "Nb -3.811 -2.341 1.341", "Nb 3.811 2.341 -1.341", "Nb -0.003 -2.337 4.043", "Nb 0.003 -2.337 -4.043", "Nb -0.003 2.337 4.043", "Nb 0.003 2.337 -4.043", "Nb 3.817 0.000 2.694", "Nb -3.817 0.000 -2.694", "Nb 0.000 4.672 0.000"]}, "run_times": ["r²SCAN relaxation of the perfect crystal, in the DFT code (1 atoms): 10 s on 8 vCPUs (AMD EPYC).", "a search of a boundary's structures on the learned potential PET-MAD (26 atoms): 52 s on 16 vCPUs (AMD EPYC).", "r²SCAN relaxation of a fault, with single points of it and of the perfect crystal, in the DFT code (26 atoms): 2,596 s on 16 vCPUs (Intel Xeon).", "a search of a guest's sites and forms on the learned potential PET-MAD (156 atoms): 37 s on 16 vCPUs (AMD EPYC).", "r²SCAN runs of the wide cell without a guest, in the DFT code, 2 runs (156 atoms): 336 to 1,792 s each on 16 vCPUs (AMD EPYC 9755).", "r²SCAN relaxation and single point of a guest at one site, in the DFT code, 5 runs (156 atoms): 1,193 to 2,245 s each on 32 vCPUs (AMD EPYC, AMD EPYC 9755).", "PBEsol search for the perfect crystal's volume, in the DFT code (1 atoms): 4 s on 8 vCPUs (AMD EPYC).", "PBEsol single points on r²SCAN's structures, in the DFT code, 4 runs (156 atoms): 799 to 1,985 s each on 16 vCPUs (AMD EPYC 9755, Intel Xeon, Intel Xeon 6975P-C).", "RPBE search for the perfect crystal's volume, in the DFT code (1 atoms): 4 s on 8 vCPUs (AMD EPYC).", "RPBE single points on r²SCAN's structures, in the DFT code, 4 runs (156 atoms): 1,112 to 1,770 s each on 16 vCPUs (AMD EPYC 9755, Intel Xeon)."]}